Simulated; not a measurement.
{"material": "P6₃/mmc Sr(0001) on R-3m Ba₃As₂O₈(0001)", "family": "metals on semiconductors and insulators", "design": {"substrate": "Ba3As2O8", "film": "Sr", "fit": 1}, "method": "One abrupt interface between two stoichiometric slabs in vacuum, at 0 K, with the film strained to the substrate. Indices are on the axes of each space group's standard setting. Each crystal was relaxed beforehand in r²SCAN+rVV10 in VASP. The learned potential PET-MAD ranked its faces and endings, and with D3 chose the arrangement, and but for magnetic metals and some other magnets set the film's thinning and inner displacements and each slab's far face, which DFT holds as they are. r²SCAN+rVV10 in our DFT code (PAW, 480 eV, dipole correction) relaxed up to 6 Å on each side of the interface, and the same atoms of each slab alone, for up to three pairs of endings. The values are those of the pair with the highest work of separation less the cost of its two cuts, which is the potential's less what the bare slabs gain in DFT. Band edges are those of the unstrained bulk crystals in HSE06, plus any spin–orbit shift from r²SCAN in VASP, lined up by the atoms' potentials in each slab's middle, and followed to the interface along any field there.", "check_against_measurements": {"summary": "The barriers were compared with published measurements on 249 pairs, whatever face was measured and with a pair's two barriers related by its measured gap, and were 0.45 eV off for electrons and 0.53 for holes (root mean square), with the largest misses on wide gaps. Their differences between two substrates under one metal beat predicting none, though for electrons only narrowly without the gaps of over 5 eV, but those between two metals on one substrate didn't: they were 0.44 eV off against 0.38, though 70% of those measured at 0.2 eV or more had the right sign. The works were compared with those of 62 pairs, mostly from liquid drops on ceramics or glass and then raised by 28% (the median by which the solid metals' calculated surface energies exceed their liquids' measured surface tensions), and were 0.76 J/m² too high on average, most of all on nitrides, SiC and diamond, and their differences were worse than predicting none (1.04 against 0.54 J/m²). The dipole is unchecked. Where two metals' barriers were calculated to differ by 0.65 eV or more, the measured difference was typically a third of that, so a ranking of metals is the calculation's, and may not hold in real contacts. The 25 electron barriers that were calculated at 0.6 eV or less, with 1.5 eV or more for holes, were 0.5 eV too low on average. About a fifth of the library was added after this comparison: most of its magnets, ordered alloys and semimetals, every crystal of over 24 atoms, and those with Pr, Nd or a noble gas. Eleven electron barriers with those metals, seven of them Cr's, were then 0.77 eV off, or 0.43 without Cr on BN, which was 2.2 eV too low. Three more were stopped unfinished.", "properties": {"electron barrier": {"bar": "missed, with an error in a change of substrate of 0.63 eV, against a bar of 0.40 and 1.31 for predicting no change", "least_change_taken_as_resolved": "0.65 eV"}, "hole barrier": {"bar": "missed, with an error in a change of substrate of 0.80 eV, against a bar of 0.40 and 1.71 for predicting no change", "least_change_taken_as_resolved": "0.8 eV"}}, "failed": {"a barrier's change between two metals on one substrate": "an error of 0.44 eV, against a bar of 0.40 and 0.38 for predicting no change", "work of separation": "an error in a change of 1.04 J/m², against a bar of 0.45 and 0.54 for predicting no change"}}, "known_limit": "Against measurements of liquid metals on crystals with a gap, this method's works of separation did worse than predicting no change. They are those of ideal, clean faces, and can be many times the measured ones, above all on diamond, SiC and nitrides. Our DFT code often warns that a k-mesh, which is shifted off Γ, lacks the crystal's symmetry. For 107 bulk crystals with that warning, the HSE06 gaps were within 0.1 eV of VASP's. Its effect on the slabs is untested.", "warnings": ["Nothing tests how far the two crystals would react in time, or whether this interface could be grown. Other faces, endings or oxygen contents can give very different values."], "caution": "Some of these results are doubtful; see the notes after them.", "substrate": {"formula": "Ba3As2O8", "space_group": "R-3m", "lattice_lengths_A": [5.752, 5.752, 21.204], "face": "(0001)", "cells_in_the_ending": 1, "outer_planes_before_relaxing": "Ba, O₃ at 0.6 Å, As at 1.1 Å, BaO₂ at 2.7 Å", "on_the_relaxed_bare_face": "each element's outermost atom lies at a depth of 0.0 Å for Ba, 0.4 Å for O and 1.0 Å for As", "hse06_gap_eV": 6.27, "r2scan_rvv10_gap_without_spin_orbit_coupling_eV": 5.1, "spin_orbit_coupling_included": true, "bare_ionisation_energy_eV": 5.75, "bare_electron_affinity_eV": -0.52}, "film": {"formula": "Sr", "space_group": "P6_3/mmc", "lattice_lengths_A": [4.275, 4.275, 7.102], "face": "(0001)", "cells_in_the_ending": 1, "outer_planes_before_relaxing": "Sr, Sr at 3.6 Å", "note": "The lattice lengths are the unstrained crystal's, and the bare levels the strained film's.", "bare_work_function_eV": 2.74}, "fit": "7 cells of Sr(0001) on 4 of Ba₃As₂O₈(0001), with [41-50] along [1-210], in 114.6 Å² and 184 atoms; the film is strained by +1.7% and +1.7% in the plane and −0.7% along its normal", "values": {"electron_barrier_eV": 0.69, "hole_barrier_eV": 5.58, "work_of_separation_J_per_m2": 0.4, "shortest_distance_across_A": 2.5, "interface_dipole_eV": 2.57}, "standard_errors": {"electron_barrier_eV": 0.07, "hole_barrier_eV": 0.07, "interface_dipole_eV": 0.07}, "definitions": {"electron_barrier_eV": "The substrate's conduction edge less the Fermi level.", "hole_barrier_eV": "The Fermi level less the substrate's valence edge.", "work_of_separation_J_per_m2": "The energy to part the interface into two relaxed slabs, with the film still strained.", "shortest_distance_across_A": "The shortest distance between an atom of the substrate and one of the film.", "interface_dipole_eV": "How far joining raises the film's levels against the substrate's, from where a common vacuum level puts them.", "standard_errors": "Rough allowances for tied endings, a field in a slab, charge in r²SCAN's bands or a semimetal's gap on the k-mesh. They aren't statistical, and leave out the method's own error."}, "search": ["the learned potential PET-MAD, with D3's dispersion, relaxed 32 placings, and has a work of separation of 0.58 J/m² for this one", "Ba₃As₂O₈ ends, before relaxing and in one cell of its face, in Ba, O₃ at 0.6 Å, As at 1.1 Å, BaO₂ at 2.7 Å", "Sr ends, before relaxing and in one cell of its face, in Sr, Sr at 3.6 Å"], "other_endings": [], "bonding": "shortest distance across 2.50 Å (Sr–O, the film's atom first); contacts within 1.17 times their covalent radii and 0.7 Å of both atoms' shortest: Sr–O 6.1 per nm² at 2.50–2.68 Å, Sr–Ba 3.5 per nm² at 4.04–4.48 Å", "structure": {"cell_A": [[11.504, 0.0, 0.0], [-5.752, 9.963, 0.0], [0.0, 0.0, 46.08]], "symbols": "Ba O O O As O Ba O As O O O Ba Ba O O O As O Ba O As O O O Ba Ba O O O As O Ba O As O O O Ba Ba O O O As O Ba O As O O O Ba Ba O O O As O Ba O As O O O Ba Ba O O O As O Ba O As O O O Ba Ba O O O As O Ba O As O O O Ba Ba O O O As O Ba O As O O O Ba Ba O O O As O Ba O As O O O Ba Ba O O O As O Ba O As O O O Ba Ba O O O As O Ba O As O O O Ba Ba O O O As O Ba O As O O O Ba Sr Sr Sr Sr Sr Sr Sr Sr Sr Sr Sr Sr Sr Sr Sr Sr Sr Sr Sr Sr Sr Sr Sr Sr Sr Sr Sr Sr", "substrate_atoms": 156, "positions_from_the_learned_potential_A": [[-5.75, 9.96, 6.71], [4.26, 2.44, 7.14], [1.51, 2.47, 7.14], [2.86, 0.08, 7.13], [2.88, 1.66, 7.73], [5.75, 9.96, 9.16], [0.0, 3.33, 9.22], [2.88, 1.65, 9.43], [-5.75, 9.96, 10.85], [1.49, 4.18, 11.41], [-1.49, 4.18, 11.41], [-0.0, 1.6, 11.41], [2.88, 1.66, 11.98], [-0.0, 3.32, 13.63], [1.39, 0.8, 14.19], [4.36, 0.8, 14.19], [2.88, 3.38, 14.19], [-0.0, 0.0, 14.77], [0.0, 3.32, 16.2], [2.88, 1.66, 16.34], [2.88, 4.98, 16.47], [-0.0, 3.32, 17.9], [-1.39, 2.52, 18.48], [1.39, 2.52, 18.48], [0.0, 4.92, 18.48], [-0.0, 0.0, 19.05], [2.88, 1.66, 20.69], [1.4, 4.11, 21.32], [-1.39, 4.12, 21.44], [0.02, 1.71, 21.33], [0.02, 3.31, 21.9], [3.06, 1.53, 23.65], [11.44, 0.02, 23.48], [0.16, 3.25, 23.6], [2.8, 1.69, 25.31], [1.36, 0.91, 25.81], [4.07, 0.97, 26.22], [2.76, 3.33, 25.8], [-0.22, 3.43, 26.0], [-2.87, 4.98, 6.71], [1.38, 7.43, 7.14], [-1.37, 7.45, 7.14], [-0.01, 5.06, 7.13], [0.0, 6.64, 7.73], [8.63, 4.98, 9.16], [-2.87, 8.31, 9.22], [-0.0, 6.63, 9.43], [-2.88, 4.98, 10.85], [-1.39, 9.16, 11.41], [-4.36, 9.16, 11.41], [-2.88, 6.58, 11.41], [-0.0, 6.64, 11.98], [-2.88, 8.3, 13.63], [-1.49, 5.78, 14.19], [1.49, 5.78, 14.19], [0.0, 8.36, 14.19], [-2.88, 4.98, 14.77], [-2.88, 8.3, 16.2], [0.0, 6.64, 16.34], [-0.0, 9.96, 16.47], [-2.88, 8.3, 17.9], [-4.26, 7.5, 18.48], [-1.49, 7.5, 18.48], [-2.88, 9.91, 18.48], [-2.88, 4.98, 19.05], [0.0, 6.64, 20.69], [-1.5, 9.12, 21.28], [-4.28, 9.11, 21.41], [-2.9, 6.7, 21.29], [-2.86, 8.29, 21.86], [0.27, 6.57, 23.33], [8.47, 5.07, 23.45], [-2.72, 8.23, 23.55], [0.03, 6.64, 24.99], [-1.41, 5.87, 25.48], [1.34, 5.88, 25.78], [-0.03, 8.24, 25.57], [-2.73, 8.27, 26.02], [0.0, 9.96, 6.71], [10.01, 2.44, 7.14], [7.26, 2.47, 7.14], [8.61, 0.08, 7.13], [8.63, 1.66, 7.73], [0.0, 9.96, 9.16], [5.75, 3.33, 9.22], [8.63, 1.65, 9.43], [0.0, 9.96, 10.85], [7.24, 4.18, 11.41], [4.26, 4.18, 11.41], [5.75, 1.6, 11.41], [8.63, 1.66, 11.98], [5.75, 3.32, 13.63], [7.14, 0.8, 14.19], [10.12, 0.8, 14.19], [8.63, 3.38, 14.19], [5.75, 0.0, 14.77], [5.75, 3.32, 16.2], [8.63, 1.66, 16.34], [8.63, 4.98, 16.47], [5.75, 3.32, 17.9], [4.36, 2.52, 18.48], [7.14, 2.52, 18.48], [5.75, 4.92, 18.48], [5.75, 0.0, 19.05], [8.63, 1.66, 20.69], [7.12, 4.13, 21.3], [4.35, 4.12, 21.41], [5.72, 1.71, 21.31], [5.76, 3.31, 21.87], [8.91, 1.48, 23.32], [5.6, 0.05, 23.44], [5.88, 3.25, 23.57], [8.66, 1.62, 24.97], [7.22, 0.87, 25.49], [9.95, 0.86, 25.8], [8.59, 3.24, 25.48], [5.89, 3.19, 26.03], [2.88, 4.98, 6.71], [7.13, 7.43, 7.14], [4.39, 7.45, 7.14], [5.74, 5.06, 7.13], [5.75, 6.64, 7.73], [2.88, 4.98, 9.16], [2.88, 8.31, 9.22], [5.75, 6.63, 9.43], [2.88, 4.98, 10.85], [4.36, 9.16, 11.41], [1.39, 9.16, 11.41], [2.88, 6.58, 11.41], [5.75, 6.64, 11.98], [2.88, 8.3, 13.63], [4.26, 5.78, 14.19], [7.24, 5.78, 14.19], [5.75, 8.36, 14.19], [2.88, 4.98, 14.77], [2.88, 8.3, 16.2], [5.75, 6.64, 16.34], [5.75, 9.96, 16.47], [2.88, 8.3, 17.9], [1.49, 7.5, 18.48], [4.26, 7.5, 18.48], [2.88, 9.91, 18.48], [2.88, 4.98, 19.05], [5.75, 6.64, 20.69], [4.28, 9.09, 21.33], [1.49, 9.11, 21.45], [2.89, 6.7, 21.33], [2.9, 8.29, 21.91], [5.98, 6.55, 23.63], [2.81, 5.02, 23.47], [3.04, 8.22, 23.61], [5.73, 6.65, 25.3], [4.28, 5.88, 25.76], [7.01, 5.89, 26.15], [5.68, 8.28, 25.81], [2.67, 8.43, 26.03], [-3.75, 8.59, 39.37], [5.28, 9.06, 35.95], [-3.68, 8.61, 31.9], [5.71, 9.88, 27.74], [3.65, 7.16, 39.37], [1.18, 7.64, 35.95], [3.62, 7.28, 31.46], [-0.12, 7.59, 29.24], [6.93, 4.32, 39.37], [4.46, 4.79, 35.95], [7.09, 4.21, 32.38], [2.9, 5.04, 27.65], [-0.46, 5.74, 39.37], [-2.93, 6.21, 35.95], [-0.46, 5.85, 32.82], [7.3, 5.78, 28.66], [2.82, 2.89, 39.37], [0.35, 3.37, 35.95], [2.87, 3.09, 32.38], [-0.33, 3.57, 29.89], [6.11, 0.05, 39.37], [3.64, 0.52, 35.95], [6.02, 0.09, 32.58], [3.69, 1.2, 28.81], [10.22, 1.47, 39.37], [7.75, 1.94, 35.95], [10.27, 1.27, 32.68], [7.86, 1.31, 29.31]], "relaxed_positions_A": [[-5.75, 9.96, 6.71], [4.26, 2.44, 7.14], [1.51, 2.47, 7.14], [2.86, 0.08, 7.13], [2.88, 1.66, 7.73], [5.75, 9.96, 9.16], [0.0, 3.33, 9.22], [2.88, 1.65, 9.43], [-5.75, 9.96, 10.85], [1.49, 4.18, 11.41], [-1.49, 4.18, 11.41], [0.0, 1.6, 11.41], [2.88, 1.66, 11.98], [0.0, 3.32, 13.63], [1.39, 0.8, 14.19], [4.36, 0.8, 14.19], [2.88, 3.38, 14.19], [0.0, 0.0, 14.77], [0.0, 3.32, 16.2], [2.88, 1.66, 16.34], [2.88, 4.98, 16.47], [0.0, 3.32, 17.9], [-1.39, 2.52, 18.48], [1.39, 2.52, 18.48], [0.0, 4.92, 18.48], [0.0, 0.0, 19.05], [2.88, 1.66, 20.69], [1.38, 4.12, 21.26], [-1.4, 4.13, 21.36], [0.01, 1.73, 21.26], [0.01, 3.32, 21.87], [2.81, 1.69, 23.34], [11.49, 0.02, 23.43], [0.1, 3.28, 23.55], [2.81, 1.71, 25.03], [1.47, 0.88, 25.65], [4.21, 0.91, 25.57], [2.86, 3.3, 25.63], [-0.29, 3.48, 26.07], [-2.87, 4.98, 6.71], [1.38, 7.43, 7.14], [-1.37, 7.45, 7.14], [-0.01, 5.06, 7.13], [0.0, 6.64, 7.73], [8.63, 4.98, 9.16], [-2.87, 8.31, 9.22], [-0.0, 6.63, 9.43], [-2.88, 4.98, 10.85], [-1.39, 9.16, 11.41], [-4.36, 9.16, 11.41], [-2.88, 6.58, 11.41], [0.0, 6.64, 11.98], [-2.88, 8.3, 13.63], [-1.49, 5.78, 14.19], [1.49, 5.78, 14.19], [0.0, 8.36, 14.19], [-2.88, 4.98, 14.77], [-2.88, 8.3, 16.2], [0.0, 6.64, 16.34], [0.0, 9.96, 16.47], [-2.88, 8.3, 17.9], [-4.26, 7.5, 18.48], [-1.49, 7.5, 18.48], [-2.88, 9.91, 18.48], [-2.88, 4.98, 19.05], [0.0, 6.64, 20.69], [-1.5, 9.11, 21.2], [-4.27, 9.1, 21.3], [-2.89, 6.71, 21.23], [-2.86, 8.31, 21.8], [0.28, 6.52, 23.21], [8.46, 5.1, 23.44], [-2.75, 8.29, 23.49], [0.07, 6.62, 24.87], [-1.37, 5.9, 25.37], [1.38, 5.84, 25.64], [0.05, 8.23, 25.39], [-2.58, 8.36, 26.03], [0.0, 9.96, 6.71], [10.01, 2.44, 7.14], [7.26, 2.47, 7.14], [8.61, 0.08, 7.13], [8.63, 1.66, 7.73], [0.0, 9.96, 9.16], [5.75, 3.33, 9.22], [8.63, 1.65, 9.43], [0.0, 9.96, 10.85], [7.24, 4.18, 11.41], [4.26, 4.18, 11.41], [5.75, 1.6, 11.41], [8.63, 1.66, 11.98], [5.75, 3.32, 13.63], [7.14, 0.8, 14.19], [10.12, 0.8, 14.19], [8.63, 3.38, 14.19], [5.75, 0.0, 14.77], [5.75, 3.32, 16.2], [8.63, 1.66, 16.34], [8.63, 4.98, 16.47], [5.75, 3.32, 17.9], [4.36, 2.52, 18.48], [7.14, 2.52, 18.48], [5.75, 4.92, 18.48], [5.75, 0.0, 19.05], [8.63, 1.66, 20.69], [7.13, 4.13, 21.24], [4.37, 4.13, 21.3], [5.74, 1.73, 21.21], [5.76, 3.31, 21.81], [8.93, 1.44, 23.2], [5.64, 0.06, 23.37], [5.83, 3.23, 23.5], [8.71, 1.6, 24.86], [7.29, 0.83, 25.35], [10.02, 0.86, 25.67], [8.6, 3.22, 25.33], [5.9, 3.05, 26.04], [2.88, 4.98, 6.71], [7.13, 7.43, 7.14], [4.39, 7.45, 7.14], [5.74, 5.06, 7.13], [5.75, 6.64, 7.73], [2.88, 4.98, 9.16], [2.88, 8.31, 9.22], [5.75, 6.63, 9.43], [2.88, 4.98, 10.85], [4.36, 9.16, 11.41], [1.39, 9.16, 11.41], [2.88, 6.58, 11.41], [5.75, 6.64, 11.98], [2.88, 8.3, 13.63], [4.26, 5.78, 14.19], [7.24, 5.78, 14.19], [5.75, 8.36, 14.19], [2.88, 4.98, 14.77], [2.88, 8.3, 16.2], [5.75, 6.64, 16.34], [5.75, 9.96, 16.47], [2.88, 8.3, 17.9], [1.49, 7.5, 18.48], [4.26, 7.5, 18.48], [2.88, 9.91, 18.48], [2.88, 4.98, 19.05], [5.75, 6.64, 20.69], [4.29, 9.07, 21.25], [1.52, 9.1, 21.34], [2.91, 6.7, 21.24], [2.92, 8.28, 21.85], [5.98, 6.54, 23.52], [2.84, 4.99, 23.42], [3.04, 8.2, 23.54], [5.76, 6.65, 25.2], [4.3, 5.9, 25.65], [7.04, 5.87, 26.01], [5.73, 8.28, 25.69], [2.67, 8.44, 26.06], [-3.85, 8.56, 39.73], [5.19, 9.03, 36.31], [-3.83, 8.59, 32.07], [5.83, 9.89, 27.63], [3.55, 7.14, 39.73], [1.08, 7.61, 36.31], [3.5, 7.13, 31.45], [-0.25, 7.6, 29.56], [6.84, 4.29, 39.73], [4.36, 4.76, 36.31], [6.9, 4.18, 32.56], [2.91, 5.02, 27.53], [-0.56, 5.71, 39.73], [-3.03, 6.18, 36.31], [-0.64, 5.77, 33.14], [7.35, 5.74, 28.64], [2.73, 2.87, 39.73], [0.26, 3.34, 36.31], [2.71, 3.0, 33.0], [-0.12, 3.5, 30.11], [6.01, 0.02, 39.73], [3.54, 0.49, 36.31], [5.94, -0.0, 32.97], [3.73, 1.39, 29.5], [10.12, 1.44, 39.73], [7.65, 1.91, 36.31], [10.16, 1.25, 33.06], [7.94, 1.24, 29.6]], "largest_force_eV_per_A": 0.056}, "notes_on_the_results": {"warnings": ["The slab of Ba₃As₂O₈ carries a field, by which its levels are put 0.45 eV lower at the interface than in its middle. The values are less sure for that.", "The joined cell has rearranged, moving an atom of Sr in Sr by 2.3 Å, and another search could end elsewhere.", "In the joined cell, through much of the slab of Sr, some distances between neighbours have changed by about 0.6 Å beyond any strain, so it may no longer have the structure that is named."]}, "run_times": ["structure search with the learned potential PET-MAD and D3 (184 atoms): 719 s on 16 vCPUs (AMD EPYC).", "r²SCAN+rVV10 potentials and edges of a bulk crystal in our DFT code (13 atoms): 8 s on 16 vCPUs (AMD EPYC).", "HSE06 band edges of a bulk crystal in our DFT code (13 atoms): 15 s on 16 vCPUs (AMD EPYC).", "r²SCAN+rVV10 relaxation of a slab in our DFT code, 3 runs (28 to 184 atoms): 70 to 12,466 s each on 16 vCPUs (Intel Xeon).", "r²SCAN+rVV10 single point of a slab in our DFT code (184 atoms): 2,025 s on 60 vCPUs (Intel Xeon).", "r²SCAN+rVV10 relaxation of a slab in our DFT code (156 atoms): 176 s on 16 vCPUs (AMD EPYC).", "r²SCAN+rVV10 single point of a slab in our DFT code (156 atoms): 221 s on 16 vCPUs (Intel Xeon).", "r²SCAN+rVV10 single point of a slab in our DFT code (28 atoms): 171 s on 16 vCPUs (Intel Xeon)."]}